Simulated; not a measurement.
{"film": "amorphous Ga–Zn oxide (Ga:Zn = 1:5)", "defect": "an added N₂ molecule", "series": "N₂ molecules in amorphous Ga–Zn oxide (Ga:Zn = 1:5), from site to site", "method": "Plane-wave PAW DFT in our DFT code, at the one k-point (¼, ¼, ¼) and at the film's own fixed lattice. r²SCAN found the structures, with the middle of a smooth cutoff at 330 eV in the searches and then at 540 eV. HSE06, DD-PBE0 and HISS are single points at those structures, at 510 eV. DD-PBE0 has 1/ε∞ = 0.288 of exact exchange, by the film's calculated ε∞, and HISS is a double range-separated hybrid. An even number of electrons was relaxed without spin, and then tested for a lower magnetic state in r²SCAN, but not in the hybrids. \"HSE06, relaxed\" is no single point, but has each structure converged again in HSE06. At each charge DFT relaxed starting structures about the site. Where a first round of those gave a form of the wanted sort, with an even number of electrons, a learned potential proposed more. The lowest form of that sort was taken, which needn't be the lowest in the cell. Where hops were searched, it then settled, step by step, into any lower minimum that it reaches with its charge kept, either over less than 0.2 eV or, if that minimum is no hop away, by a way no higher than its lowest hop. The film wasn't annealed about it. Only whole, neutral N₂ was searched. The first starts lay within about 3.5 Å of the chosen O, and were followed wherever they relaxed to. No dispersion correction was added, which would lower a molecule's energy in the film. Its turning and rattling are treated as harmonic vibrations, which is crude in a wide void. A formation energy counts from the free molecule at rest. The edges are from a 2×2×2 mesh through Γ. Electrons that spread over more than a quarter of the atoms are the band's, and give no value. Atoms' charges and spins, lengths and harmonic wavenumbers are r²SCAN's, the last with all but the defect's own atoms held. A free energy adds the ideal gases, those atoms' modes and an O₂'s spin states, less the chosen O's three modes for each O of the film that those atoms include or replace, and no other change in the film's vibrations or edges. To see whether the glass itself had relaxed, each of r²SCAN's forms was undone and relaxed, which can miss a gain. A form one hop away wasn't, and may include one. It's the end of a hop that was recorded, and others may end lower. In, Ga and Zn count as bonded to O, F or N within 2.65, 2.35 and 2.5 Å, and to Cl within 0.35 more. Two anions are bonded within 2.1 Å, or 2.3 with Cl. A metal's count of O leaves out an added O₂. Its bond to O is broken or made if it passes that length by 0.15 Å on both sides. Coordinates are in Å from the middle of the defect's anions, or from the O that has most of a lone hole, as are a form's distances to the chosen site and to other forms. The film's change leaves out any atom that is added or taken out, with its bonds.", "film's_making": "The film is modelled by 7 cubic, periodic and stoichiometric cells of 150 atoms, with no surface and no hydrogen of their own. A learned potential cooled each from a melt, at 30 K/ps from 1,900 to 700 K, at no pressure. Most compositions were cooled more slowly, but those like this one then tend to crystallise. 1 more of this film's cells was dropped for beginning to crystallise. r²SCAN relaxed the cells to zero pressure, though a cube keeps a shear stress of about 1 GPa, and aged them: it put a vacancy (neutral, and +2) or a proton at each O, or a hydride beside each metal atom, relaxed, undid that and relaxed again, and kept any form that was over 0.04 eV lower with no O–O or metal–metal bond. A wider search can still find lower ones. A sputtered or ALD film isn't made so, and its structure may differ.", "known_errors": "At 30 sites of ten such defects in three compositions, r²SCAN's search was repeated with up to twice the starts and other random shakes. Of their 55 forms, 51 kept their energy within 0.05 eV. The other four differed by 0.3 to 0.5 eV (20 to 35% of r²SCAN's mean gap), two each way, so a search can miss a lower form. In cells four times as large, relaxed again in r²SCAN at the lower cutoff and with no new search, 55 formation energies moved by 0.13 eV, and 39 levels by 0.12 (root mean squares; both about 9% of that gap). Those of charged added O, of two holes and of two trapped electrons moved by up to 0.5. At the same structures, 16 r²SCAN levels differed in VASP by 0.04 eV, and 47 formation energies by 0.08 (root mean squares; 3 and 6% of that gap).", "lab_check": "No energy or level of this defect in an amorphous film was compared with a measurement, so those and their trends with composition are unchecked.", "cell": {"atoms": "Ga12 Zn60 O78", "side_Å": 12.41, "film's_density_g/cm³": 5.27}, "site": "cell 3, site 72, an O that was chosen beside its cell's widest void", "cell's_gap_eV": {"r²SCAN": 1.32, "HSE06": 2.51, "DD-PBE0": 3.58, "HISS": 3.39, "HSE06, relaxed": 2.53}, "charges": [{"charge": "0", "starting_structures": "27", "it_is": "an N₂ molecule", "bonds": ["N–N at 1.094 Å"], "its_anions": [{"atom": "N", "its_metals_(and_how_many_O_each_has)": "none", "Bader_charge_e": -0.01}, {"atom": "N", "its_metals_(and_how_many_O_each_has)": "Zn at 2.45 Å (4 O)", "Bader_charge_e": -0.06}], "from_the_chosen_site_Å": 2.96, "film's_change": {"furthest_move": "O by 0.19 Å"}, "atoms_within_3.5_Å_xyz": "N -0.32 0.40 0.18; N 0.32 -0.40 -0.18; Zn 2.44 -0.36 -1.41; O -0.38 -1.95 2.06; O -2.84 -0.62 0.48; O 0.93 0.00 -2.81; Zn -2.43 0.88 1.57; O 0.76 1.76 2.42; O -0.84 2.66 -1.53; O 3.16 -0.23 0.44; Zn -0.41 1.47 -2.94; Zn 2.53 1.26 1.90; Zn -2.42 -2.38 0.83", "its_own_atoms'_wavenumbers_cm⁻¹": [2383, 212, 206, 174, 148, 108], "formation_energy_eV": {"r²SCAN": 0.22, "HSE06": 0.57, "DD-PBE0": 0.54, "HISS": 0.46, "HSE06, relaxed": 0.57}, "to_add_for_a_free_energy_eV": {"against": "1 bar of N₂", "100 °C": 0.58}}], "note_on_the_runs": "A run of rough relaxations has up to four, with the time of all and the steps of the longest.", "run_times": ["rough r²SCAN relaxations of a search, in our DFT code, 9 runs (150 to 152 atoms): 62 to 964 s each on 4 vCPUs (AMD EPYC, Intel Xeon).", "relaxations with a learned potential, and not DFT (152 atoms): 7 s on one shared H100.", "r²SCAN relaxation and single point, in our DFT code, 2 runs (150 to 152 atoms): 176 to 212 s each on 8 vCPUs (AMD EPYC, Intel Xeon).", "single points in HSE06, DD-PBE0, HISS, with the search for lower states, in our DFT code, 2 runs (150 to 152 atoms): 48 to 57 s each on one H100.", "HSE06 relaxation and single point, in our DFT code, 2 runs (150 to 152 atoms): 20 to 21 s each on one H100.", "r²SCAN force constants by finite differences, in our DFT code, 2 runs (150 to 152 atoms): 206 to 527 s each on 8 vCPUs (AMD EPYC, Intel Xeon).", "the molecule N₂ in each method, with its modes, in our DFT code (2 atoms): 271 s on 8 vCPUs (AMD EPYC 9755).", "single points in r²SCAN, HSE06, DD-PBE0, HISS, with the search for lower states, in our DFT code (150 atoms): 154 s on one H100.", "single points in HSE06, with the search for lower states, in our DFT code (150 atoms): 33 s on one H100."]}